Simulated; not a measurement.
{"material": "Cmcm ScGe(010) on P-1 CaGe₂O₅(100)", "family": "metals on semiconductors and insulators", "design": {"substrate": "CaGe2O5", "film": "ScGe", "fit": 1}, "method": "One abrupt interface between two stoichiometric slabs in vacuum, at 0 K, with the film strained to the substrate. Indices are on the axes of each space group's standard setting. Each crystal was relaxed beforehand in r²SCAN+rVV10 in VASP. The learned potential PET-MAD ranked its faces and endings, and with D3 chose the arrangement, and but for magnetic metals and some other magnets set the film's thinning and inner displacements and each slab's far face, which DFT holds as they are. r²SCAN+rVV10 in our DFT code (PAW, 480 eV, dipole correction) relaxed up to 6 Å on each side of the interface, and the same atoms of each slab alone, for up to three pairs of endings. The values are those of the pair with the highest work of separation less the cost of its two cuts, which is the potential's less what the bare slabs gain in DFT. Band edges are those of the unstrained bulk crystals in HSE06, plus any spin–orbit shift from r²SCAN in VASP, lined up by the atoms' potentials in each slab's middle, and followed to the interface along any field there.", "check_against_measurements": {"summary": "The barriers were compared with published measurements on 249 pairs, whatever face was measured and with a pair's two barriers related by its measured gap, and were 0.45 eV off for electrons and 0.53 for holes (root mean square), with the largest misses on wide gaps. Their differences between two substrates under one metal beat predicting none, though for electrons only narrowly without the gaps of over 5 eV, but those between two metals on one substrate didn't: they were 0.44 eV off against 0.38, though 70% of those measured at 0.2 eV or more had the right sign. The works were compared with those of 62 pairs, mostly from liquid drops on ceramics or glass and then raised by 28% (the median by which the solid metals' calculated surface energies exceed their liquids' measured surface tensions), and were 0.76 J/m² too high on average, most of all on nitrides, SiC and diamond, and their differences were worse than predicting none (1.04 against 0.54 J/m²). The dipole is unchecked. Where two metals' barriers were calculated to differ by 0.65 eV or more, the measured difference was typically a third of that, so a ranking of metals is the calculation's, and may not hold in real contacts. The 25 electron barriers that were calculated at 0.6 eV or less, with 1.5 eV or more for holes, were 0.5 eV too low on average. About a fifth of the library was added after this comparison: most of its magnets, ordered alloys and semimetals, every crystal of over 24 atoms, and those with Pr, Nd or a noble gas. Eleven electron barriers with those metals, seven of them Cr's, were then 0.77 eV off, or 0.43 without Cr on BN, which was 2.2 eV too low. Three more were stopped unfinished.", "properties": {"electron barrier": {"bar": "missed, with an error in a change of substrate of 0.63 eV, against a bar of 0.40 and 1.31 for predicting no change", "least_change_taken_as_resolved": "0.65 eV"}, "hole barrier": {"bar": "missed, with an error in a change of substrate of 0.80 eV, against a bar of 0.40 and 1.71 for predicting no change", "least_change_taken_as_resolved": "0.8 eV"}}, "failed": {"a barrier's change between two metals on one substrate": "an error of 0.44 eV, against a bar of 0.40 and 0.38 for predicting no change", "work of separation": "an error in a change of 1.04 J/m², against a bar of 0.45 and 0.54 for predicting no change"}}, "known_limit": "Against measurements of liquid metals on crystals with a gap, this method's works of separation did worse than predicting no change. They are those of ideal, clean faces, and can be many times the measured ones, above all on diamond, SiC and nitrides.", "warnings": ["Nothing tests how far the two crystals would react in time, or whether this interface could be grown. Other faces, endings or oxygen contents can give very different values."], "caution": "Some of these results are doubtful; see the notes after them.", "substrate": {"formula": "CaGe2O5", "space_group": "P-1", "lattice_lengths_A": [5.413, 5.526, 6.858], "face": "(100)", "cells_in_the_ending": 1, "outer_planes_before_relaxing": "GeO₂, O₂ at 1.2 Å, Ge₂ at 1.5 Å, O₂ at 1.9 Å", "on_the_relaxed_bare_face": "each element's outermost atom lies at a depth of 0.0 Å for O, 0.9 Å for Ge and 3.3 Å for Ca", "hse06_gap_eV": 4.67, "r2scan_rvv10_gap_without_spin_orbit_coupling_eV": 3.48, "spin_orbit_coupling_included": true, "bare_ionisation_energy_eV": 9.71, "bare_electron_affinity_eV": 5.04}, "film": {"formula": "ScGe", "space_group": "Cmcm", "lattice_lengths_A": [4.009, 10.064, 3.758], "face": "(010)", "cells_in_the_ending": 1, "outer_planes_before_relaxing": "Sc, Ge at 0.5 Å, Ge at 2.3 Å, Sc at 2.7 Å", "on_the_relaxed_bare_face": "each element's outermost atom lies at a depth of 0.0 Å for Sc and 0.3 Å for Ge", "note": "The lattice lengths are the unstrained crystal's, and the bare levels the strained film's.", "bare_work_function_eV": 2.77}, "fit": "5 cells of ScGe(010) on 2 of CaGe₂O₅(100), with [101] along [010], in 73.2 Å² and 188 atoms; the film is strained by +0.6% and −3.4% in the plane and +0.7% along its normal", "values": {"electron_barrier_eV": 0.35, "hole_barrier_eV": 4.32, "work_of_separation_J_per_m2": 2.09, "shortest_distance_across_A": 1.99, "interface_dipole_eV": -2.62}, "standard_errors": {}, "definitions": {"electron_barrier_eV": "The substrate's conduction edge less the Fermi level.", "hole_barrier_eV": "The Fermi level less the substrate's valence edge.", "work_of_separation_J_per_m2": "The energy to part the interface into two relaxed slabs, with the film still strained.", "shortest_distance_across_A": "The shortest distance between an atom of the substrate and one of the film.", "interface_dipole_eV": "How far joining raises the film's levels against the substrate's, from where a common vacuum level puts them."}, "search": ["the learned potential PET-MAD, with D3's dispersion, relaxed 30 placings of 3 pairs of endings, and has a work of separation of 2.19 J/m² for this one", "CaGe₂O₅ ends, before relaxing and in one cell of its face, in GeO₂, O₂ at 1.2 Å, Ge₂ at 1.5 Å, O₂ at 1.9 Å", "ScGe ends, before relaxing and in one cell of its face, in Sc, Ge at 0.5 Å, Ge at 2.3 Å, Sc at 2.7 Å"], "other_endings": ["in the same DFT with CaGe₂O₅ ending in O, CaGeO at 1.5 Å, O at 1.8 Å, O₂ at 2.7 Å, which ranks 0.32 J/m² behind: electron barrier 0.34 eV, hole barrier 4.33 eV, dipole −1.61 eV and work of separation 1.60 J/m², with a bare ionisation energy of 8.71 eV for CaGe₂O₅ and Sc–O nearest across (its joined cell's furthest atom, of O, moved 2.27 Å; less sure, for charge in r²SCAN's own bands, a rearranged joined cell and the start of a reaction or of mixing)", "in the same DFT with CaGe₂O₅ ending in CaO, CaO at 1.5 Å, GeO₂ at 1.8 Å, O₂ at 2.9 Å, which ranks 0.76 J/m² behind: electron barrier 0.55 eV, hole barrier 4.12 eV, dipole +1.57 eV and work of separation 1.33 J/m², with a bare ionisation energy of 5.32 eV for CaGe₂O₅ and Sc–O nearest across (its joined cell's furthest atom, of O, moved 1.92 Å; less sure, for a rearranged joined cell and the start of a reaction or of mixing)"], "bonding": "shortest distance across 1.99 Å (Sc–O, the film's atom first); contacts within 1.17 times their covalent radii and 0.7 Å of both atoms' shortest: Sc–O 12.3 per nm² at 1.99–2.52 Å, Sc–Ge 2.7 per nm² at 2.58–2.60 Å, Ge–Ge 1.4 per nm² at 2.79 Å", "structure": {"cell_A": [[5.526, 0.0, 0.0], [1.997, 13.254, 0.0], [0.0, 0.0, 48.0]], "symbols": "Ca O O Ca Ge O O O O Ge Ge O O O O Ge Ca O O Ca Ge O O O O Ge Ge O O O O Ge Ca O O Ca Ge O O O O Ge Ge O O O O Ge Ca O O Ca Ge O O O O Ge Ge O O O O Ge Ca O O Ca Ge O O O O Ge Ge O O O O Ge Ca O O Ca Ge O O O O Ge Ge O O O O Ge Ca O O Ca Ge O O O O Ge Ge O O O O Ge Ca O O Ca Ge O O O O Ge Ge O O O O Ge Sc Ge Ge Sc Sc Ge Ge Sc Sc Ge Ge Sc Sc Ge Ge Sc Sc Ge Ge Sc Sc Ge Ge Sc Sc Ge Ge Sc Sc Ge Ge Sc Sc Ge Ge Sc Sc Ge Ge Sc Sc Ge Ge Sc Sc Ge Ge Sc Sc Ge Ge Sc Sc Ge Ge Sc Sc Ge Ge Sc", "substrate_atoms": 128, "positions_from_the_learned_potential_A": [[3.74, 6.76, 7.05], [2.21, 0.67, 6.89], [5.12, 1.97, 8.04], [1.77, 2.8, 8.23], [6.39, 6.37, 8.32], [2.29, 5.34, 8.22], [4.98, 5.34, 8.52], [2.87, 1.0, 9.53], [3.49, 3.45, 9.58], [4.55, 1.95, 9.78], [3.62, 5.21, 9.88], [5.48, 0.38, 10.12], [0.67, 2.81, 10.27], [2.18, 5.18, 11.14], [4.88, 5.11, 11.34], [0.8, 4.13, 11.41], [1.72, 0.93, 11.54], [3.97, 2.08, 11.72], [1.18, 3.32, 12.93], [3.4, 4.5, 13.12], [4.32, 1.3, 13.26], [0.23, 0.31, 13.31], [2.91, 0.29, 13.52], [4.45, 2.62, 14.41], [5.18, 5.02, 14.45], [0.59, 3.5, 14.79], [1.47, 0.18, 14.79], [1.52, 1.97, 15.13], [2.25, 4.38, 15.18], [0.04, 0.08, 16.07], [2.72, 0.06, 16.28], [2.39, 5.69, 16.33], [3.31, 2.5, 16.47], [5.53, 3.67, 16.66], [2.76, 4.89, 17.86], [4.98, 6.06, 18.05], [5.9, 2.87, 18.19], [1.81, 1.87, 18.24], [4.49, 1.86, 18.45], [6.04, 4.18, 19.34], [1.24, 6.58, 19.39], [2.18, 5.06, 19.73], [3.06, 1.75, 19.73], [3.11, 3.54, 20.07], [3.84, 5.94, 20.11], [1.62, 1.62, 21.05], [4.32, 1.64, 21.23], [0.21, 0.62, 21.27], [4.86, 4.07, 21.38], [1.56, 5.2, 21.57], [4.42, 6.39, 22.66], [2.85, 1.01, 22.91], [1.84, 4.44, 23.14], [3.32, 3.5, 23.23], [5.89, 3.55, 23.42], [2.06, 5.83, 24.17], [4.37, 1.57, 24.5], [0.06, 0.33, 24.67], [4.55, 3.43, 24.73], [4.63, 5.25, 25.17], [1.55, 1.34, 24.68], [3.11, 3.41, 26.02], [5.65, 3.19, 26.22], [1.77, 2.22, 26.27], [5.51, 0.13, 7.05], [5.98, 7.3, 6.89], [3.36, 8.59, 8.04], [5.54, 9.42, 8.23], [4.62, 13.0, 8.32], [6.05, 11.96, 8.22], [3.21, 11.96, 8.52], [6.64, 7.63, 9.53], [1.72, 10.08, 9.58], [2.78, 8.57, 9.78], [1.86, 11.84, 9.88], [3.71, 7.0, 10.12], [4.43, 9.44, 10.27], [5.94, 11.8, 11.14], [3.12, 11.73, 11.34], [4.56, 10.76, 11.41], [5.48, 7.56, 11.54], [2.2, 8.71, 11.72], [4.94, 9.95, 12.93], [7.16, 11.12, 13.12], [2.55, 7.93, 13.26], [3.99, 6.93, 13.31], [1.14, 6.92, 13.52], [2.69, 9.24, 14.41], [3.42, 11.65, 14.45], [4.35, 10.12, 14.79], [5.23, 6.81, 14.79], [5.28, 8.6, 15.13], [6.01, 11.0, 15.18], [3.8, 6.7, 16.07], [6.48, 6.69, 16.28], [6.15, 12.32, 16.33], [1.54, 9.12, 16.47], [3.76, 10.3, 16.66], [6.53, 11.51, 17.86], [3.22, 12.69, 18.05], [4.14, 9.49, 18.19], [5.57, 8.5, 18.24], [2.73, 8.48, 18.45], [4.27, 10.81, 19.34], [5.0, 13.21, 19.39], [5.94, 11.69, 19.73], [1.29, 8.38, 19.73], [6.87, 10.17, 20.07], [2.07, 12.57, 20.11], [5.41, 8.3, 21.03], [2.59, 8.26, 21.22], [4.02, 7.28, 21.17], [3.13, 10.66, 21.49], [5.34, 11.99, 21.79], [2.47, 13.06, 22.86], [6.66, 7.73, 22.96], [5.92, 11.14, 23.23], [1.6, 9.98, 23.08], [4.34, 10.38, 23.67], [6.29, 12.13, 24.68], [2.9, 8.06, 24.48], [3.77, 6.49, 24.34], [4.07, 9.32, 25.04], [2.36, 12.98, 26.37], [5.23, 7.81, 24.81], [2.94, 9.93, 26.3], [5.42, 9.66, 26.34], [6.19, 7.84, 26.44], [2.12, 12.89, 41.11], [2.27, 10.24, 40.84], [3.58, 11.57, 38.95], [3.73, 8.91, 38.46], [3.58, 11.56, 36.2], [6.35, 11.56, 35.71], [5.04, 10.24, 33.9], [2.28, 10.24, 33.41], [2.06, 12.91, 31.13], [2.32, 10.25, 30.79], [3.56, 11.51, 29.1], [3.93, 9.11, 28.12], [2.73, 2.29, 41.11], [4.88, 12.89, 40.84], [4.19, 0.96, 38.95], [6.34, 11.56, 38.46], [4.2, 0.96, 36.2], [1.43, 0.96, 35.71], [2.13, 12.89, 33.9], [4.89, 12.89, 33.41], [2.69, 2.32, 31.12], [4.85, 12.93, 30.69], [4.06, 0.87, 28.86], [7.0, 11.2, 26.62], [2.43, 7.59, 41.11], [2.58, 4.94, 40.84], [3.89, 6.26, 38.95], [4.04, 3.61, 38.46], [3.89, 6.26, 36.2], [1.13, 6.26, 35.71], [5.35, 4.94, 33.9], [2.59, 4.94, 33.41], [2.51, 7.59, 31.13], [2.61, 4.97, 30.67], [4.05, 6.34, 28.57], [4.26, 3.61, 27.78], [5.34, 4.94, 41.11], [5.5, 2.29, 40.84], [1.28, 3.61, 38.95], [1.43, 0.96, 38.46], [1.28, 3.61, 36.2], [4.04, 3.61, 35.71], [2.74, 2.29, 33.9], [5.5, 2.29, 33.41], [5.36, 4.95, 31.11], [5.43, 2.3, 30.55], [1.4, 3.6, 28.95], [1.19, 0.73, 28.29], [5.04, 10.24, 41.11], [5.19, 7.59, 40.84], [6.5, 8.92, 38.95], [1.12, 6.26, 38.46], [6.5, 8.91, 36.2], [3.74, 8.91, 35.71], [2.43, 7.59, 33.9], [5.2, 7.59, 33.41], [5.08, 10.24, 31.14], [5.24, 7.58, 30.58], [6.66, 9.04, 29.02], [1.29, 6.28, 28.43]], "relaxed_positions_A": [[3.74, 6.76, 7.05], [2.21, 0.67, 6.89], [5.12, 1.97, 8.04], [1.77, 2.8, 8.23], [6.39, 6.37, 8.32], [2.29, 5.34, 8.22], [4.98, 5.34, 8.52], [2.87, 1.0, 9.53], [3.49, 3.45, 9.58], [4.55, 1.95, 9.78], [3.62, 5.21, 9.88], [5.48, 0.38, 10.12], [0.67, 2.81, 10.27], [2.18, 5.18, 11.14], [4.88, 5.11, 11.34], [0.8, 4.13, 11.41], [1.72, 0.93, 11.54], [3.97, 2.08, 11.72], [1.18, 3.32, 12.93], [3.4, 4.5, 13.12], [4.32, 1.3, 13.26], [0.23, 0.31, 13.31], [2.91, 0.29, 13.52], [4.45, 2.62, 14.41], [5.18, 5.02, 14.45], [0.59, 3.5, 14.79], [1.47, 0.18, 14.79], [1.52, 1.97, 15.13], [2.25, 4.38, 15.18], [0.04, 0.08, 16.07], [2.72, 0.06, 16.28], [2.39, 5.69, 16.33], [3.31, 2.5, 16.47], [5.53, 3.67, 16.66], [2.76, 4.89, 17.86], [4.98, 6.06, 18.05], [5.9, 2.87, 18.19], [1.81, 1.87, 18.24], [4.49, 1.86, 18.45], [6.04, 4.18, 19.34], [1.24, 6.58, 19.39], [2.18, 5.06, 19.73], [3.06, 1.75, 19.73], [3.11, 3.54, 20.07], [3.84, 5.94, 20.11], [1.63, 1.62, 21.02], [4.33, 1.65, 21.21], [0.21, 0.62, 21.27], [4.85, 4.09, 21.4], [1.56, 5.19, 21.55], [4.43, 6.41, 22.66], [2.84, 1.03, 22.92], [1.85, 4.45, 23.14], [3.32, 3.5, 23.21], [5.9, 3.57, 23.4], [2.06, 5.86, 24.14], [4.39, 1.59, 24.45], [0.06, 0.32, 24.67], [4.55, 3.44, 24.73], [4.63, 5.26, 25.14], [1.56, 1.34, 24.67], [3.11, 3.39, 25.99], [5.66, 3.2, 26.2], [1.76, 2.23, 26.27], [5.51, 0.13, 7.05], [5.98, 7.3, 6.89], [3.36, 8.59, 8.04], [5.54, 9.42, 8.23], [4.62, 13.0, 8.32], [6.05, 11.96, 8.22], [3.21, 11.96, 8.52], [6.64, 7.63, 9.53], [1.72, 10.08, 9.58], [2.78, 8.57, 9.78], [1.86, 11.84, 9.88], [3.71, 7.0, 10.12], [4.43, 9.44, 10.27], [5.94, 11.8, 11.14], [3.12, 11.73, 11.34], [4.56, 10.76, 11.41], [5.48, 7.56, 11.54], [2.2, 8.71, 11.72], [4.94, 9.95, 12.93], [7.16, 11.12, 13.12], [2.55, 7.93, 13.26], [3.99, 6.93, 13.31], [1.14, 6.92, 13.52], [2.69, 9.24, 14.41], [3.42, 11.65, 14.45], [4.35, 10.12, 14.79], [5.23, 6.81, 14.79], [5.28, 8.6, 15.13], [6.01, 11.0, 15.18], [3.8, 6.7, 16.07], [6.48, 6.69, 16.28], [6.15, 12.32, 16.33], [1.54, 9.12, 16.47], [3.76, 10.3, 16.66], [6.53, 11.51, 17.86], [3.22, 12.69, 18.05], [4.14, 9.49, 18.19], [5.57, 8.5, 18.24], [2.73, 8.48, 18.45], [4.27, 10.81, 19.34], [5.0, 13.21, 19.39], [5.94, 11.69, 19.73], [1.29, 8.38, 19.73], [6.87, 10.17, 20.07], [2.07, 12.57, 20.11], [5.4, 8.3, 21.0], [2.58, 8.26, 21.2], [4.01, 7.28, 21.18], [3.13, 10.68, 21.51], [5.36, 11.98, 21.73], [2.51, 13.07, 22.84], [6.65, 7.75, 22.98], [5.92, 11.16, 23.21], [1.59, 9.98, 23.04], [4.34, 10.42, 23.64], [6.3, 12.17, 24.63], [2.9, 8.11, 24.43], [3.77, 6.53, 24.35], [4.08, 9.35, 25.02], [2.36, 12.98, 26.37], [5.21, 7.84, 24.81], [2.97, 9.92, 26.3], [5.49, 9.74, 26.27], [6.19, 7.94, 26.49], [2.11, 12.87, 41.13], [2.26, 10.22, 40.87], [3.57, 11.54, 38.97], [3.72, 8.89, 38.49], [3.57, 11.54, 36.23], [6.34, 11.54, 35.74], [5.03, 10.22, 33.93], [2.27, 10.22, 33.44], [2.07, 12.88, 31.16], [2.29, 10.23, 30.8], [3.55, 11.47, 29.08], [3.9, 9.06, 28.1], [2.72, 2.26, 41.13], [4.87, 12.87, 40.87], [4.18, 0.94, 38.97], [6.33, 11.54, 38.49], [4.19, 0.94, 36.23], [1.42, 0.94, 35.74], [2.12, 12.87, 33.93], [4.88, 12.87, 33.44], [2.7, 2.28, 31.14], [4.83, 12.89, 30.71], [4.05, 0.86, 28.86], [7.03, 11.2, 26.74], [2.42, 7.57, 41.13], [2.57, 4.91, 40.87], [3.88, 6.24, 38.97], [4.03, 3.59, 38.49], [3.88, 6.24, 36.23], [1.12, 6.24, 35.74], [5.34, 4.92, 33.93], [2.58, 4.92, 33.44], [2.47, 7.58, 31.14], [2.64, 4.94, 30.65], [3.93, 6.23, 28.71], [4.26, 3.55, 27.79], [5.33, 4.92, 41.13], [5.49, 2.26, 40.87], [1.27, 3.59, 38.97], [1.42, 0.94, 38.49], [1.27, 3.59, 36.23], [4.03, 3.59, 35.74], [2.73, 2.27, 33.93], [5.49, 2.27, 33.44], [5.38, 4.92, 31.13], [5.45, 2.27, 30.57], [1.38, 3.56, 28.96], [1.16, 0.69, 28.26], [5.03, 10.22, 41.13], [5.18, 7.57, 40.87], [6.48, 8.89, 38.97], [1.11, 6.24, 38.49], [6.49, 8.89, 36.23], [3.73, 8.89, 35.74], [2.42, 7.57, 33.93], [5.19, 7.57, 33.44], [5.04, 10.22, 31.17], [5.21, 7.57, 30.65], [6.6, 9.06, 29.01], [1.18, 6.28, 28.43]], "largest_force_eV_per_A": 0.036}, "notes_on_the_results": {"warnings": ["The slab of CaGe₂O₅ carries a field, by which its levels are put 0.17 eV lower at the interface than in its middle. The values are less sure for that.", "The joined cell has rearranged, moving an atom of O in CaGe₂O₅ by 1.9 Å and an atom of Sc in ScGe by 1.8 Å, and another search could end elsewhere.", "The crystals have begun to react or mix, and the values include that. These atoms have lost at least half of their shortest bonds to their own crystal, and are bonded to the other: 2 O of CaGe₂O₅ (from Ge to Sc) and 1 Sc of ScGe (from Ge to O).", "Alone, the slab of CaGe₂O₅ has rearranged, moving an atom of Ge by 1.7 Å. Its bare levels are that slab's, and the work is measured against it."]}, "run_times": ["structure search with the learned potential PET-MAD and D3 (188 atoms): 685 s on 16 vCPUs (AMD EPYC).", "r²SCAN+rVV10 potentials and edges of a bulk crystal in our DFT code (16 atoms): 7 s on 16 vCPUs (AMD EPYC).", "HSE06 band edges of a bulk crystal in our DFT code (16 atoms): 16 s on 16 vCPUs (AMD EPYC).", "r²SCAN+rVV10 relaxation of a slab in our DFT code (188 atoms): 2,706 s on 16 vCPUs (Intel Xeon).", "r²SCAN+rVV10 single point of a slab in our DFT code, 3 runs (188 atoms): 320 to 598 s each on 60 vCPUs (Intel Xeon).", "r²SCAN+rVV10 relaxation of a slab in our DFT code, 6 runs (60 to 188 atoms): 50 to 3,132 s each on 16 vCPUs (Intel Xeon).", "r²SCAN+rVV10 single point of a slab in our DFT code, 4 runs (60 to 128 atoms): 97 to 369 s each on 16 vCPUs (Intel Xeon)."]}